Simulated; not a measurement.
{"formula": "Ba5Ge2Te2", "space_group": "Cmce", "property": "band gap", "method": {"name": "HSE06, without phonons or spin–orbit coupling, but for the values that name the coupling", "program": "dft", "known_error": "In our tests on 27 semiconductors to which it gave under 1 eV, HSE06 missed the measured gap by 0.2 eV on average."}, "notes": ["HSE06's band edges were sought on its k-mesh, at points where the ground state's bands lie at or near their edges, and where its own levels pointed to a narrower gap. So a place that symmetry doesn't fix is usually taken from those bands, and is only rough.", "The change that spin–orbit coupling makes to the gap is from HSE06 made self-consistent with it.", "Coordinates of k are in the reciprocal axes of the conventional cell."], "structure": {"cell": {"a": 17.398, "b": 8.875, "c": 8.884}, "sites": [["Ba", "4a", 0, 0, 0], ["Ba", "16g", 0.1322, 0.1714, 0.3307], ["Ge", "8f", 0, 0.1088, 0.6081], ["Te", "8d", 0.2042, 0, 0]], "relaxed_in": "r²SCAN+rVV10", "starting_structure": "a guess, made by putting other elements into another crystal's structure, and relaxing or resizing it with learned potentials"}, "values": {"band_gap_eV": 0.79, "gap_type": "indirect, but nearly direct", "valence_top_at": "zone-boundary point k = (0.5, 0.5, 0.5)", "conduction_bottom_at": "near k = (0, 0.54, 0.42)", "least_direct_gap_eV": 0.81, "least_direct_gap_at": "near k = (0, 0.52, 0.44)", "band_gap_with_spin_orbit_eV": 0.79, "least_direct_gap_with_spin_orbit_eV": 0.82}, "ground_state": {"method": "r²SCAN+rVV10", "program": "dft", "energy_above_hull_meV_per_atom": 0, "band_gap_eV": 0.53, "band_gap_with_spin_orbit_eV": 0.53, "magnetic_order": "none"}, "notes_on_the_results": {"notes": ["At their nearest, the two edges' k-points lie 0.19 Å⁻¹ apart."]}, "run_times": {"this_property": ["HSE06 single point with band energies (18 atoms, 3×3×3 k-mesh, bands at 8 k-points): 49 s on 32 vCPUs (Intel Xeon).", "HSE06 single point with band energies (18 atoms, 6 k-points, bands at 3 k-points): 33 s on 16 vCPUs (Intel Xeon).", "HSE06+SOC single point with band energies (18 atoms, 6 k-points, bands at 3 k-points): 2.8 min on 32 vCPUs (Intel Xeon).", "Together these used 2.1 vCPU-hours."]}}